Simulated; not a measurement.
{"series": "Reactions of SiH3F in the gas: exchange at Si–F", "what_changes": "the other molecule", "about": "These values are gathered from the members' own records, and the series may have further members that aren't given here. A pair of members is compared in the methods that have both. The methods disagree on it if two put it in opposite orders, each by more than any stated margin, and it's otherwise too close to tell if one is within that margin. Signs are counted likewise. A percentage is null where the mean size is within the margin. Agreement between methods doesn't show that they're right.", "quantities": [{"quantity": "the reaction's enthalpy at 298 K, in kJ/mol", "methods_and_checks": ["Single points in def2-TZVPD in PySCF, on ωB97X-D3(BJ) structures (or in a few cases ωB97X-V's) that the learned potential OrbMol-v2 proposed, with harmonic thermal terms. Each is one reaction of free molecules in the gas, which was listed by rule, and the pair may react faster in another way. Against measurements on small molecules, ωB97M-V missed three of our five marks. Its reaction enthalpies are off by 7 kJ/mol on average (8%) in 27 cases with no transition metal, which passed, and by 20 (24%) in 14 with one, which missed. Its 16 rates of abstraction are off threefold on average, which passed. Its 12 other rates are off twentyfold, and their changes between like cases by 106%, which missed. The worst are its only two of transition metals: Ti(NMe2)4 with NH3 is ten million times too slow, for no known reason, and Fe(CO)4 with H2, which changes spin, 20,000 times too fast. Its 20 activation energies are off by 7 kJ/mol (42%), which missed. In that order CCSD(T), which lacks that Ti case, is off by 6%, 16%, elevenfold, eightfold and 21%. Four more cases have no calculated rate. Nearly all the rates are of silanes and germanes, and none is of Mo, W, Ru, Rh or Ir, nor of an exchange between centres, a silylation, an addition to an oxo or a transfer of O."], "members": [{"member": "SiH3F + BH3 → SiH4 + BH2F", "ωB97M-V": -25.8, "PW6B95-D3(BJ)": -30.4, "PBE0-D3(BJ)": -31.6, "r²SCAN-D4": -28.3}, {"member": "SiH3F + H2 → SiH4 + HF", "ωB97M-V": 112.7, "PW6B95-D3(BJ)": 113.0, "PBE0-D3(BJ)": 103.7, "r²SCAN-D4": 117.8}], "agreement": {"margin": 4.0, "all methods": {"on_each_member's_sign": {"agree": 2, "disagree": 0}, "on_each_pair's_order": {"agree": 1, "disagree": 0}}, "PW6B95-D3(BJ) against ωB97M-V": {"on_each_member's_sign": {"agree": 2, "disagree": 0}, "on_each_pair's_order": {"agree": 1, "disagree": 0}, "mean_difference": -2.15, "mean_absolute_difference_as_percent_of_the_mean_size": 3.5, "mean_absolute_difference_in_changes_between_members_as_percent_of_their_mean_size": 3.5}, "PBE0-D3(BJ) against ωB97M-V": {"on_each_member's_sign": {"agree": 2, "disagree": 0}, "on_each_pair's_order": {"agree": 1, "disagree": 0}, "mean_difference": -7.4, "mean_absolute_difference_as_percent_of_the_mean_size": 10.7, "mean_absolute_difference_in_changes_between_members_as_percent_of_their_mean_size": 2.3}, "r²SCAN-D4 against ωB97M-V": {"on_each_member's_sign": {"agree": 2, "disagree": 0}, "on_each_pair's_order": {"agree": 1, "disagree": 0}, "mean_difference": 1.3, "mean_absolute_difference_as_percent_of_the_mean_size": 5.5, "mean_absolute_difference_in_changes_between_members_as_percent_of_their_mean_size": 5.5}}}, {"quantity": "the enthalpy of the fastest path's highest saddle over the free reactants at 298 K, in kJ/mol", "methods_and_checks": ["Single points in def2-TZVPD in PySCF, on ωB97X-D3(BJ) structures (or in a few cases ωB97X-V's) that the learned potential OrbMol-v2 proposed, with harmonic thermal terms. Each is one reaction of free molecules in the gas, which was listed by rule, and the pair may react faster in another way. Against measurements on small molecules, ωB97M-V missed three of our five marks. Its reaction enthalpies are off by 7 kJ/mol on average (8%) in 27 cases with no transition metal, which passed, and by 20 (24%) in 14 with one, which missed. Its 16 rates of abstraction are off threefold on average, which passed. Its 12 other rates are off twentyfold, and their changes between like cases by 106%, which missed. The worst are its only two of transition metals: Ti(NMe2)4 with NH3 is ten million times too slow, for no known reason, and Fe(CO)4 with H2, which changes spin, 20,000 times too fast. Its 20 activation energies are off by 7 kJ/mol (42%), which missed. In that order CCSD(T), which lacks that Ti case, is off by 6%, 16%, elevenfold, eightfold and 21%. Four more cases have no calculated rate. Nearly all the rates are of silanes and germanes, and none is of Mo, W, Ru, Rh or Ir, nor of an exchange between centres, a silylation, an addition to an oxo or a transfer of O."], "members": [{"member": "SiH3F + BH3 → SiH4 + BH2F", "ωB97M-V": 45.2, "PW6B95-D3(BJ)": 34.4, "PBE0-D3(BJ)": 31.7, "r²SCAN-D4": 33.7}, {"member": "SiH3F + H2 → SiH4 + HF", "ωB97M-V": 240.0, "PW6B95-D3(BJ)": 239.2, "PBE0-D3(BJ)": 225.5, "r²SCAN-D4": 229.1}], "agreement": {"margin": 4.0, "all methods": {"on_each_member's_sign": {"agree": 2, "disagree": 0}, "on_each_pair's_order": {"agree": 1, "disagree": 0}}, "PW6B95-D3(BJ) against ωB97M-V": {"on_each_member's_sign": {"agree": 2, "disagree": 0}, "on_each_pair's_order": {"agree": 1, "disagree": 0}, "mean_difference": -5.8, "mean_absolute_difference_as_percent_of_the_mean_size": 4.1, "mean_absolute_difference_in_changes_between_members_as_percent_of_their_mean_size": 5.1}, "PBE0-D3(BJ) against ωB97M-V": {"on_each_member's_sign": {"agree": 2, "disagree": 0}, "on_each_pair's_order": {"agree": 1, "disagree": 0}, "mean_difference": -14.0, "mean_absolute_difference_as_percent_of_the_mean_size": 9.8, "mean_absolute_difference_in_changes_between_members_as_percent_of_their_mean_size": 0.5}, "r²SCAN-D4 against ωB97M-V": {"on_each_member's_sign": {"agree": 2, "disagree": 0}, "on_each_pair's_order": {"agree": 1, "disagree": 0}, "mean_difference": -11.2, "mean_absolute_difference_as_percent_of_the_mean_size": 7.9, "mean_absolute_difference_in_changes_between_members_as_percent_of_their_mean_size": 0.3}}}]}